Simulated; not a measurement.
{"material": "P6₃/mmc MoS₂(0001) on P6₃/mmc MoTe₂(0001)", "family": "junctions of semiconductors and insulators", "design": {"substrate": "MoTe2", "film": "MoS2", "fit": 1}, "method": "One abrupt interface between two stoichiometric slabs in vacuum, at 0 K, with the film strained to the substrate. Indices are on the axes of each space group's standard setting. Each crystal was relaxed beforehand in r²SCAN+rVV10 in VASP. The learned potential PET-MAD ranked its faces and endings, and with D3 chose the arrangement, and but for magnetic metals and some other magnets set the film's thinning and inner displacements and each slab's far face, which DFT holds as they are. r²SCAN+rVV10 in our DFT code (PAW, 480 eV, dipole correction) relaxed up to 6 Å on each side of the interface, and the same atoms of each slab alone, for up to three pairs of endings. The values are those of the pair with the highest work of separation less the cost of its two cuts, which is the potential's less what the bare slabs gain in DFT. Band edges are those of the unstrained bulk crystals in HSE06, plus any spin–orbit shift from r²SCAN in VASP, lined up by the atoms' potentials in each slab's middle, and followed to the interface along any field there.", "check_against_measurements": {"summary": "The valence offsets were compared with published measurements on 103 pairs, whatever face was measured, and the conduction offsets on 40, many of them derived from measured gaps. They were 0.91 and 0.93 eV off (root mean square). Half of the valence offsets were within 0.38 eV, but 19 missed by over 1 eV, and the worst by 3.9 eV. Sorted afterwards, those with a face that is said to be made neutral by a partly filled plane, or with a warning of a field, did no better than predicting no change, and those with a gap of over 6 eV were about 1.2 eV off. The work and the dipole are unchecked. About a fifth of the library was added after this comparison: most of its magnets, ordered alloys and semimetals, every crystal of over 24 atoms, and those with Pr, Nd or a noble gas.", "properties": {"valence offset": {"bar": "missed, with a mean error in a change of 0.92 eV, against a bar of 0.35 and 1.76 for predicting no change", "least_change_taken_as_resolved": "0.95 eV"}, "conduction offset": {"bar": "missed, with a mean error in a change of 0.70 eV, against a bar of 0.35 and 1.42 for predicting no change", "least_change_taken_as_resolved": "0.95 eV"}}}, "warnings": ["Nothing tests how far the two crystals would react in time, or whether this interface could be grown. Other faces, endings or oxygen contents can give very different values."], "substrate": {"formula": "MoTe2", "space_group": "P6_3/mmc", "lattice_lengths_A": [3.546, 3.546, 14.239], "face": "(0001)", "cells_in_the_ending": 1, "outer_planes_before_relaxing": "Te, Mo at 1.8 Å", "on_the_relaxed_bare_face": "each element's outermost atom lies at a depth of 0.0 Å for Te and 1.8 Å for Mo", "hse06_gap_eV": 1.21, "r2scan_rvv10_gap_without_spin_orbit_coupling_eV": 0.9, "spin_orbit_coupling_included": true, "bare_ionisation_energy_eV": 5.14, "bare_electron_affinity_eV": 3.93}, "film": {"formula": "MoS2", "space_group": "P6_3/mmc", "lattice_lengths_A": [3.175, 3.175, 12.402], "face": "(0001)", "cells_in_the_ending": 1, "outer_planes_before_relaxing": "S, Mo at 1.6 Å", "on_the_relaxed_bare_face": "each element's outermost atom lies at a depth of 0.0 Å for S and 1.6 Å for Mo", "note": "The lattice lengths are the unstrained crystal's, and the bare levels the strained film's.", "hse06_gap_eV": 1.45, "r2scan_rvv10_gap_without_spin_orbit_coupling_eV": 1.01, "spin_orbit_coupling_included": true, "bare_ionisation_energy_eV": 5.56, "bare_electron_affinity_eV": 4.12}, "fit": "4 cells of MoS₂(0001) on 3 of MoTe₂(0001), with [2-1-10] along [1-100], in 32.7 Å² and 84 atoms; the film is strained by −3.3% and −3.3% in the plane and +2.1% along its normal", "values": {"valence_offset_eV": -0.32, "conduction_offset_eV": -0.08, "work_of_separation_J_per_m2": 0.33, "shortest_distance_across_A": 3.64, "interface_dipole_eV": 0.1, "alignment": "between types I and II, as the two conduction edges are nearly level"}, "standard_errors": {}, "definitions": {"valence_offset_eV": "The film's valence edge less the substrate's.", "conduction_offset_eV": "The film's conduction edge less the substrate's.", "work_of_separation_J_per_m2": "The energy to part the interface into two relaxed slabs, with the film still strained.", "shortest_distance_across_A": "The shortest distance between an atom of the substrate and one of the film.", "interface_dipole_eV": "How far joining raises the film's levels against the substrate's, from where a common vacuum level puts them."}, "search": ["the learned potential PET-MAD, with D3's dispersion, relaxed 32 placings, and has a work of separation of 0.42 J/m² for this one", "MoTe₂ ends, before relaxing and in one cell of its face, in Te, Mo at 1.8 Å", "MoS₂ ends, before relaxing and in one cell of its face, in S, Mo at 1.6 Å"], "other_endings": [], "bonding": "shortest distance across 3.64 Å (S–Te, the film's atom first); contacts within 1.17 times their covalent radii and 0.7 Å of both atoms' shortest: none", "structure": {"cell_A": [[0.0, 6.142, 0.0], [-5.319, -3.071, 0.0], [0.0, 0.0, 64.0]], "symbols": "Te Mo Te Te Mo Te Te Mo Te Te Mo Te Te Mo Te Te Mo Te Te Mo Te Te Mo Te Te Mo Te Te Mo Te Te Mo Te Te Mo Te S Mo S S Mo S S Mo S S Mo S S Mo S S Mo S S Mo S S Mo S S Mo S S Mo S S Mo S S Mo S S Mo S S Mo S S Mo S S Mo S", "substrate_atoms": 36, "positions_from_the_learned_potential_A": [[-1.78, 1.02, 6.88], [-3.55, 2.05, 8.67], [-1.78, 1.02, 10.46], [-3.55, 2.05, 13.94], [-1.77, 1.02, 15.73], [-3.55, 2.05, 17.53], [-1.77, 1.02, 21.06], [-3.55, 2.05, 22.85], [-1.77, 1.02, 24.65], [-3.56, 2.08, 28.12], [-1.79, 1.06, 29.91], [-3.55, 2.07, 31.71], [-3.55, -2.05, 6.88], [-0.01, 2.05, 8.67], [-3.55, -2.05, 10.46], [0.0, 2.05, 13.94], [-3.55, -2.05, 15.73], [0.0, 2.05, 17.53], [-3.55, -2.05, 21.06], [0.0, 2.05, 22.85], [-3.55, -2.05, 24.65], [-0.01, 2.08, 28.12], [-3.56, -2.02, 29.92], [-0.02, 2.07, 31.7], [-0.0, 4.09, 6.88], [-1.78, -1.02, 8.67], [-0.01, 4.09, 10.46], [-1.77, 5.12, 13.94], [0.0, 4.09, 15.73], [-1.77, 5.12, 17.53], [0.0, 4.09, 21.06], [-1.77, 5.12, 22.85], [0.0, 4.09, 24.65], [-1.79, -1.0, 28.12], [-0.02, 4.13, 29.92], [-1.79, -0.98, 31.7], [-0.99, -0.36, 57.12], [-1.88, 1.17, 55.53], [-0.99, -0.36, 53.94], [-1.87, 1.17, 50.91], [-0.99, -0.37, 49.32], [-1.88, 1.17, 47.73], [-0.99, -0.36, 44.55], [-1.87, 1.17, 42.96], [-0.99, -0.36, 41.37], [-1.86, 1.16, 38.34], [-0.98, -0.38, 36.75], [-1.86, 1.16, 35.16], [-0.99, 2.71, 57.12], [-1.88, 4.24, 55.53], [-0.99, 2.71, 53.94], [-1.87, 4.24, 50.91], [-0.99, 2.7, 49.32], [-1.88, 4.24, 47.73], [-0.99, 2.71, 44.55], [-1.87, 4.24, 42.96], [-0.99, 2.71, 41.37], [-1.86, 4.23, 38.34], [-0.97, 2.69, 36.75], [-1.86, 4.21, 35.17], [-3.65, -1.9, 57.12], [-4.54, -0.36, 55.53], [-3.65, -1.9, 53.94], [-4.53, -0.37, 50.91], [-3.65, -1.9, 49.32], [-4.53, -0.37, 47.73], [-3.64, -1.9, 44.55], [-4.53, -0.36, 42.96], [-3.64, -1.9, 41.37], [-4.52, -0.38, 38.34], [-3.64, -1.92, 36.75], [-4.51, -0.37, 35.17], [-3.65, 1.17, 57.12], [-4.54, 2.71, 55.53], [-3.65, 1.17, 53.94], [-4.53, 2.7, 50.91], [-3.65, 1.17, 49.32], [-4.53, 2.7, 47.73], [-3.64, 1.17, 44.55], [-4.53, 2.71, 42.96], [-3.64, 1.17, 41.37], [-4.52, 2.69, 38.34], [-3.64, 1.16, 36.75], [-4.53, 2.7, 35.16]], "relaxed_positions_A": [[-1.78, 1.02, 6.88], [-3.55, 2.05, 8.67], [-1.78, 1.02, 10.46], [-3.55, 2.05, 13.94], [-1.77, 1.02, 15.73], [-3.55, 2.05, 17.53], [-1.77, 1.02, 21.06], [-3.55, 2.05, 22.85], [-1.77, 1.02, 24.65], [-3.56, 2.07, 28.09], [-1.79, 1.05, 29.88], [-3.55, 2.07, 31.68], [-3.55, -2.05, 6.88], [-0.01, 2.05, 8.67], [-3.55, -2.05, 10.46], [0.0, 2.05, 13.94], [-3.55, -2.05, 15.73], [0.0, 2.05, 17.53], [-3.55, -2.05, 21.06], [0.0, 2.05, 22.85], [-3.55, -2.05, 24.65], [-0.01, 2.07, 28.09], [-3.56, -2.02, 29.89], [-0.02, 2.07, 31.68], [-0.0, 4.09, 6.88], [-1.78, -1.02, 8.67], [-0.01, 4.09, 10.46], [-1.77, 5.12, 13.94], [0.0, 4.09, 15.73], [-1.77, 5.12, 17.53], [0.0, 4.09, 21.06], [-1.77, 5.12, 22.85], [0.0, 4.09, 24.65], [-1.78, -1.0, 28.1], [-0.01, 4.12, 29.89], [-1.78, -0.99, 31.67], [-0.98, -0.38, 57.24], [-1.87, 1.16, 55.65], [-0.98, -0.38, 54.07], [-1.87, 1.15, 51.03], [-0.98, -0.38, 49.44], [-1.87, 1.15, 47.86], [-0.98, -0.38, 44.67], [-1.86, 1.16, 43.08], [-0.98, -0.38, 41.49], [-1.86, 1.16, 38.37], [-0.98, -0.38, 36.78], [-1.86, 1.16, 35.18], [-0.98, 2.69, 57.24], [-1.87, 4.23, 55.65], [-0.98, 2.69, 54.07], [-1.87, 4.22, 51.03], [-0.98, 2.69, 49.44], [-1.87, 4.22, 47.86], [-0.98, 2.69, 44.67], [-1.86, 4.23, 43.08], [-0.98, 2.69, 41.49], [-1.87, 4.22, 38.37], [-0.97, 2.69, 36.78], [-1.87, 4.22, 35.19], [-3.64, -1.91, 57.24], [-4.53, -0.38, 55.65], [-3.64, -1.91, 54.07], [-4.52, -0.38, 51.03], [-3.64, -1.92, 49.44], [-4.53, -0.38, 47.86], [-3.64, -1.91, 44.67], [-4.52, -0.38, 43.08], [-3.64, -1.91, 41.49], [-4.52, -0.38, 38.37], [-3.64, -1.91, 36.78], [-4.52, -0.37, 35.19], [-3.64, 1.16, 57.24], [-4.53, 2.69, 55.65], [-3.64, 1.16, 54.07], [-4.52, 2.69, 51.03], [-3.64, 1.15, 49.44], [-4.53, 2.69, 47.86], [-3.64, 1.16, 44.67], [-4.52, 2.69, 43.08], [-3.64, 1.16, 41.49], [-4.53, 2.69, 38.37], [-3.64, 1.16, 36.78], [-4.53, 2.7, 35.19]], "largest_force_eV_per_A": 0.028}, "run_times": ["structure search with the learned potential PET-MAD and D3 (84 atoms): 159 s on 16 vCPUs (Intel Xeon).", "r²SCAN+rVV10 potentials and edges of a bulk crystal in our DFT code, 2 runs (6 atoms): 4 to 5 s each on 16 vCPUs (AMD EPYC, Intel Xeon).", "HSE06 band edges of a bulk crystal in our DFT code, 2 runs (6 atoms): 6 to 31 s each on 16 vCPUs (AMD EPYC, Intel Xeon).", "r²SCAN+rVV10 relaxation of a slab in our DFT code, 3 runs (36 to 84 atoms): 32 to 143 s each on 16 vCPUs (AMD EPYC).", "r²SCAN+rVV10 single point of a slab in our DFT code, 3 runs (36 to 84 atoms): 25 to 62 s each on 16 vCPUs (AMD EPYC)."]}